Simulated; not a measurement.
{"material": "amorphous Si₈₈Sc₁₂ oxide", "family": "silicate, aluminate and oxynitride glasses", "design": {"Al": 0, "Mg": 0, "Sr": 0, "La": 0, "Y": 0, "Sc": 12, "Ta": 0, "Ti": 0, "nitrogen": 0}, "nominal_atomic_percent": {"Si": 29.93, "Sc": 4.08, "O": 65.99}, "method": "One small cell of this glass, which a learned potential quenched from the melt. r²SCAN in the DFT code relaxed the atoms without spin, in a cell whose volume the potential had set, and HSE06 was run on the result. A gap lies between a cell's highest filled and lowest empty levels at Γ, so tail and defect states count. The formation energy is from the elements' crystals and O₂ and N₂ molecules, with no correction. The quench is many orders of magnitude faster than any real melt's, and the glass has no hydrogen or pores, so a deposited film may be denser or lighter. This composition may crystallise or unmix when it is really melted.", "check_against_measurements": "None of these values has been checked against measurements.", "atoms_in_the_cell": {"O": 53, "Sc": 2, "Si": 25}, "shows_crystalline_order": false, "formation_energy_ev_per_atom": -2.978, "r2scan_gap_ev": 5.15, "hse06_gap_ev": 6.572, "relaxation": {"converged": true, "steps": 5, "energy_change_ev": -0.068, "largest_force_left_ev_per_angstrom": 0.064}, "structure_from_the_learned_potential": {"cubic_cell_side_angstrom": 10.647, "positions_angstrom": {"O": [[4.771, 4.07, 8.406], [1.073, 4.845, 5.929], [2.569, 7.001, 5.998], [10.604, 4.815, 9.218], [4.198, 1.918, 9.647], [1.407, 3.551, 2.088], [5.113, 8.156, 4.28], [0.666, 0.968, 6.04], [5.247, 8.194, 9.637], [9.115, 5.543, 5.847], [7.231, 7.396, 6.021], [10.331, 4.864, 3.62], [8.604, 1.129, 6.387], [4.615, 10.091, 7.783], [5.854, 0.765, 5.928], [7.74, 4.441, 1.658], [4.152, 1.432, 1.532], [3.639, 10.123, 10.243], [3.778, 4.69, 5.794], [6.845, 5.131, 7.226], [1.072, 10.03, 3.994], [9.894, 3.065, 5.368], [2.172, 3.397, 8.693], [3.799, 1.956, 7.12], [6.328, 5.786, 4.186], [5.719, 10.128, 2.745], [9.778, 2.238, 2.184], [5.337, 3.671, 1.001], [8.823, 6.606, 8.207], [4.718, 3.142, 3.548], [6.076, 0.343, 0.254], [6.711, 1.841, 2.3], [0.483, 2.5, 10.512], [0.72, 6.938, 7.827], [6.784, 2.57, 7.556], [10.476, 7.307, 10.227], [0.921, 6.157, 1.622], [5.956, 5.991, 0.199], [7.125, 4.026, 9.71], [8.152, 10.189, 1.939], [10.387, 2.516, 7.948], [1.163, 8.859, 1.446], [7.245, 8.128, 0.787], [3.187, 0.026, 5.572], [1.383, 0.831, 1.795], [1.251, 9.165, 6.528], [3.219, 9.597, 2.804], [2.247, 5.52, 3.752], [2.896, 8.236, 8.405], [7.582, 8.066, 3.501], [9.568, 7.848, 1.973], [4.784, 7.892, 1.626], [7.173, 2.874, 4.936]], "Sc": [[8.349, 3.194, 3.04], [5.486, 4.222, 4.968]], "Si": [[8.015, 6.222, 6.842], [6.613, 4.56, 0.531], [4.092, 9.142, 8.999], [8.141, 8.536, 2.078], [4.658, 8.914, 2.897], [5.151, 2.576, 2.15], [0.59, 3.308, 9.109], [10.308, 6.392, 8.898], [1.687, 10.018, 2.475], [2.482, 5.501, 5.376], [0.586, 2.239, 1.488], [6.537, 7.337, 4.512], [10.287, 4.632, 5.253], [3.681, 2.862, 8.46], [7.115, 1.792, 6.162], [1.096, 5.005, 2.73], [10.068, 1.871, 6.488], [1.88, 7.838, 7.198], [0.251, 7.553, 1.129], [6.714, 0.269, 1.771], [4.368, 0.527, 6.586], [1.57, 10.375, 5.503], [4.485, 0.782, 0.076], [5.786, 7.562, 0.386], [6.388, 3.959, 8.282]]}}, "structure_relaxed_by_dft": {"cubic_cell_side_angstrom": 10.647, "positions_angstrom": {"O": [[4.779, 4.077, 8.411], [1.078, 4.865, 5.956], [2.589, 7.005, 6.012], [10.636, 4.824, 9.2], [4.218, 1.896, 9.63], [1.411, 3.561, 2.105], [5.094, 8.15, 4.28], [0.668, 0.965, 6.054], [5.243, 8.174, 9.626], [9.112, 5.548, 5.863], [7.232, 7.407, 6.022], [10.34, 4.851, 3.649], [8.609, 1.139, 6.409], [4.616, 10.1, 7.795], [5.871, 0.761, 5.927], [7.724, 4.413, 1.657], [4.144, 1.411, 1.515], [3.643, 10.106, 10.246], [3.777, 4.685, 5.796], [6.848, 5.142, 7.218], [1.081, 10.05, 3.998], [9.907, 3.074, 5.409], [2.191, 3.382, 8.685], [3.83, 1.963, 7.111], [6.295, 5.781, 4.202], [5.73, 10.104, 2.722], [9.79, 2.239, 2.192], [5.325, 3.64, 0.947], [8.824, 6.601, 8.221], [4.685, 3.154, 3.503], [6.08, 0.326, 0.239], [6.688, 1.831, 2.283], [0.505, 2.523, 10.524], [0.718, 6.959, 7.826], [6.762, 2.593, 7.525], [10.478, 7.302, 10.238], [0.894, 6.162, 1.65], [5.959, 5.988, 0.211], [7.137, 4.04, 9.695], [8.163, 10.198, 1.932], [10.402, 2.507, 7.97], [1.145, 8.856, 1.466], [7.226, 8.146, 0.781], [3.196, 0.031, 5.585], [1.381, 0.836, 1.798], [1.264, 9.173, 6.528], [3.224, 9.606, 2.792], [2.251, 5.524, 3.771], [2.898, 8.243, 8.409], [7.543, 8.061, 3.487], [9.54, 7.847, 1.979], [4.774, 7.885, 1.623], [7.172, 2.861, 4.907]], "Sc": [[8.326, 3.154, 3.008], [5.454, 4.209, 4.941]], "Si": [[8.014, 6.233, 6.851], [6.601, 4.545, 0.515], [4.099, 9.137, 9.0], [8.117, 8.548, 2.069], [4.661, 8.905, 2.889], [5.12, 2.565, 2.122], [0.613, 3.315, 9.109], [10.316, 6.397, 8.898], [1.69, 10.023, 2.477], [2.489, 5.503, 5.395], [0.597, 2.256, 1.496], [6.52, 7.335, 4.516], [10.292, 4.636, 5.277], [3.702, 2.861, 8.453], [7.127, 1.802, 6.149], [1.097, 5.011, 2.759], [10.073, 1.875, 6.511], [1.891, 7.847, 7.198], [0.229, 7.55, 1.146], [6.719, 0.262, 1.748], [4.387, 0.528, 6.593], [1.58, 10.385, 5.511], [4.494, 0.763, 0.061], [5.774, 7.56, 0.388], [6.393, 3.978, 8.27]]}}, "run_times": ["a learned potential's quench at 7 K/ps in LAMMPS, 4 melts to a run, 4 runs (400 atoms): 3,556 to 4,234 s each on 4 vCPUs (AMD EPYC).", "a learned potential's quench of 6 small cells in LAMMPS (82 atoms): 193 s on 4 vCPUs (AMD EPYC).", "r²SCAN relaxation, 6 runs (80 to 82 atoms): 35 to 86 s each on 16 vCPUs (Intel Xeon).", "r²SCAN single point, 6 runs (80 to 82 atoms): 8 to 20 s each on 16 vCPUs (Intel Xeon).", "HSE06 single point, 6 runs (80 to 82 atoms): 18 to 36 s each on 16 vCPUs (Intel Xeon)."]}